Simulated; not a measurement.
{"formula": "AuSiAs", "space_group": "C2", "property": "effective masses", "method": {"name": "r²SCAN without spin–orbit coupling or phonons, as the bare bands' conductivity masses, averaged over each edge's carriers at 300 K", "program": "The DFT code and BoltzTraP2 26.3.1", "known_error": "In our tests against HSE06 with spin–orbit coupling, r²SCAN's mean masses were 8% off for the electrons of 12 semiconductors and 13% off for the holes of nine, which were mostly too light."}, "notes": ["A carrier's mass is the harmonic mean over directions.", "The distance to the next band is the least at one k-point, among the states within 0.1 eV of the edge.", "Spin–orbit coupling on its heavy atoms can change the masses markedly.", "Coordinates of k are in the reciprocal axes of the conventional cell."], "caution": "Some of these results are doubtful; see the notes after them.", "values": {"electron_mass_mₑ": 0.35, "electron_masses_by_direction_mₑ": {"at 2° from [10−1]": 0.25, "at 9° from [101]": 0.35, "along b": 0.54}, "electron_density_of_states_mass_mₑ": 1.4, "effective_density_of_conduction_states_at_300_K_per_cm3": 4e+19, "conduction_bottom_at": "near k = (0.48, 0.3, −0.69)", "distance_to_the_next_conduction_band_eV": 0.83, "hole_mass_mₑ": 0.23, "hole_masses_by_direction_mₑ": {"at 14° from c": 0.097, "along b": 0.42, "at 14° from the normal to the bc plane": 1.9}, "hole_density_of_states_mass_mₑ": 0.69, "effective_density_of_valence_states_at_300_K_per_cm3": 1.4e+19, "valence_top_at": "near k = (0.62, 0, −0.32)", "distance_to_the_next_valence_band_eV": 1.25}, "structure": {"cell": {"a": 7.409, "b": 6.152, "c": 6.238, "beta": 119.1}, "sites": [["Au", "4c", 0.2497, 0, 0.2624], ["Si", "4c", 0.1812, 0.8664, 0.5776], ["As", "4c", 0.1881, 0.618, 0.0882]], "relaxed_in": "r²SCAN", "starting_structure": "a guess, made by putting other elements into another crystal's structure, and relaxing or resizing it with learned potentials"}, "ground_state": {"method": "r²SCAN", "program": "dft", "energy_above_hull_meV_per_atom": 46, "magnetic_order": "none"}, "notes_on_the_results": {"notes": ["HSE06 puts the conduction bottom near k = (0.52, 0, −0.65), so the electrons' masses may differ from these.", "The remaining notes are on the crystal's structure and ground state.", "The crystal lies 46 meV per atom above another structure of this formula, one from our own calculations in space group Cc.", "At its size, the gap in r²SCAN is typically 20 to 40% too narrow, by our tests, and can be under half the real one."]}, "run_times": {"this_property": ["r²SCAN single point with band energies, 3 runs (6 atoms, 175 k-points): from 13 s (bands at 2 k-points) to 34 s (bands at 254 k-points) on 4 vCPUs (AMD EPYC), summing to 69 s.", "r²SCAN single point with band energies, 3 runs (6 atoms, 175 k-points): from 10 s (bands at 320 k-points) to 17 s (bands at 278 k-points) on 16 vCPUs (AMD EPYC), summing to 40 s.", "BoltzTraP2, band interpolation and Boltzmann transport (6 atoms, 3 bands, 611 irreducible k-points): 8 s on 4 vCPUs (Intel Xeon).", "Together these used 16 vCPU-minutes."]}}